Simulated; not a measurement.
{"series": "Thermal ALD from CoCl2 and SiH4 and then H2", "what_changes": "the film or its face", "about": "These values are gathered from the members' own records, and the series may have further members that aren't given here. A pair of members is compared in the methods that have both. The methods disagree on it if two put it in opposite orders, each by more than any stated margin, and it's otherwise too close to tell if one is within that margin. Signs are counted likewise. A percentage is null where the mean size is within the margin. Agreement between methods doesn't show that they're right.", "quantities": [{"quantity": "the lowest temperature at which the film grows, limited or not, in K", "methods_and_checks": ["Our own mean-field simulations of thermal ALD on one face of the film, every 25 °C from 50 to 650 °C, with rate constants from plane-wave DFT: rev-vdW-DF2's structures and vibrations, and each functional's single points. Doses are 10 Pa of the precursor for 2 s and 100 Pa of each co-reactant for 10 s. optB88-vdW is close kin to rev-vdW-DF2, and RPBE has no dispersion, which can give a molecule a false barrier to landing. The model has only the film's own surface and buries free carbon only where a quantity says so, so it can miss the decomposition that ends a real window. It assumes that by-products never return, so that an uphill cycle can run, that a dose of Si or B limits itself, and that just one layer of a compound film can react in a cycle, and mixes freely. It also assumes that H and a co-reactant's own species don't crowd the precursor's, though in DFT's layers they do. Many windows rest on that, so a note gives rev-vdW-DF2's value with shared crowding where it differs. Each cycle has its own list of steps, whose choice can change a carbon-bearing precursor's growth hundreds of times, and decide whether there is any. A full layer can jam, since a step's products need their whole size in it, which can give a false lack of growth. Growth counts as the film's where it's near its composition, the precursor doesn't go on depositing with its residues, and no one foreign solid stays favoured, with over one atom a nm² of its foreign elements on the face, through all the doses (in unlimited growth, the precursor's) of the last cycle, or of most of the last ones where they swing. One usually is after some dose, so a real film may be impure. Growth doesn't count as self-limited where a longer dose of the precursor, or of a co-reactant with Al or Zn, was found to raise the deposit steeply, to several layers. All four functionals put every checked deposition from a halide, a carbonyl or RuO4 too far uphill, by about half of its enthalpy's mean size, so a lack of growth, or etching, may be false even where they agree. This model missed our pass mark against published processes (70% of each outcome right, and temperatures within 50 K, better than guessing their median and 75% in order). So did an earlier version, whose cases guided its changes. It ran at its own doses, on flat faces, and is fitted to no case, but wasn't built blind to any. Growth counted, self-limited or not, at any temperature that the paper tried, unless one foreign solid stayed favoured. The figures are rev-vdW-DF2's. Its new cases are too few for a pass. Of 6 processes that grew the metal, it grew it in 3, but all of those are just old cases with one more dose. In 6 that grew an oxide or a nitride, it grew no metal, but nothing else either. For 7 precursors, its temperatures of decomposition were a mean 219 K from the published ones (42% of the absolute temperature; +162 K with its sign), or 120 K (23%; +40 K) if their carbon can become graphite, against 85 K for guessing their median. Many of the published ones are only upper bounds, and one is disputed. On the old cases, which are no test of the changes, it grew the metal in 19 of the 24 that did (RPBE in 4, and rev-vdW-DF2 in 2 if every adsorbate crowds every other), and wrongly in 3 of the 11 that didn't. It was off by 78 K (16%; +58 K) in 18 lowest reported temperatures of growth, against 47 K for guessing, and by 267 K (50%; +255 K) in 8 of decomposition, or 126 K (24%; +37 K) with graphite, against 86 K. Temperatures outside 50 to 650 °C count as those ends, and without graphite 9 of the 15 precursors didn't decompose below 650 °C. Most of the processes that grew the metal burn the ligands of Ru, Rh or Ir, and none confirms the model's growth from a chloride, or of a silicide or an aluminide. The model also missed our pass mark on published processes for Co, Cu, Ni, Pt, W and four nitrides, with no silicide or aluminide among them. They were listed beforehand, but the model was then changed after runs on closely related cycles, and a few weren't calculated. In rev-vdW-DF2 it grew the metal in 13 of 15 that did (7 if every adsorbate crowds every other, and 4 in RPBE), though two of those were only a Cu precursor's own decomposition. The count stayed at 13 until more of nitrogen's steps were added, which made it 14, but that came after these results had been seen, so the gain is no test. It grew the metal in just 2 of 12 more that had been set aside as poorer tests. It grew a conducting nitride in 2 of 10 that did, and only from 450 °C. Of 28 that gave an oxide, another nitride or nothing, it wrongly grew the conductor in 11 (4 with that crowding), and nothing in 14. With O₂ or O₃ as the only co-reactant, all 12 processes of Co, Cu, Ni and W really gave oxides, but it gave the metal in 7. It was off by a mean 122 K (23% of the absolute temperature; +89 K with its sign) in 11 lowest reported temperatures of growth, most of all on the nitrides, against 79 K for guessing their median. In 11 temperatures of decomposition, many only bounds and none on Cu or Ni, it was off by 264 K (51%; +264 K), or 135 K (26%; +84 K) with graphite, against 66 K. Those figures count as 650 °C the 2 that didn't grow below that, and the 7 that didn't decompose (1 with graphite)."], "members": [{"member": "CoSi(100)", "note": "None up to 923 K in rev-vdW-DF2, r²SCAN+rVV10 and optB88-vdW. Perhaps lower in RPBE. At 50 °C in RPBE the deposit's ratio of Si to Co is over an eighth off 1, so some or all of it is another silicide or the metal, though it counts as CoSi. For this halide the functionals may err downhill. rev-vdW-DF2's enthalpy of 1/2 [CoCl2]2(g) → Co(s) + Cl2(g) at 25 °C is 0.99 eV, 40% under ωB97M-V's 1.66 (which uses the metal's measured sublimation), and optB88-vdW's is near it. So their growth, above all by the precursor alone, may be false or begin too cold. Any metal from the precursor by itself grows at this compound face's rates, though it would soon cover the face, so such growth may be false. In rev-vdW-DF2 CoCl2's dose is over 10,000 times its vapour pressure at 50 to 225 °C, so it would probably just condense there. The model doesn't let it, so any growth there may be false. At 100 to 125 °C in rev-vdW-DF2 the cycles don't settle, but swing, and their mean is given. Such swings need the model's uniform layer, and may not be real. In rev-vdW-DF2 at 225 to 400 °C a dose converts or removes nearly all of the main solid in the one layer within reach, so with a deeper reach it might go on.", "RPBE": 323.0}, {"member": "CoSi₂(110)", "note": "Perhaps lower in rev-vdW-DF2, r²SCAN+rVV10, optB88-vdW and RPBE. With shared crowding, 473 K. At 125 °C rev-vdW-DF2 favours solid CoCl2 after CoCl2, by 0.15 eV an atom. The model keeps such atoms on top, for another dose to remove, so a real film may be less pure, or that solid. For this halide the functionals may err downhill. rev-vdW-DF2's enthalpy of 1/2 [CoCl2]2(g) → Co(s) + Cl2(g) at 25 °C is 0.99 eV, 40% under ωB97M-V's 1.66 (which uses the metal's measured sublimation), and optB88-vdW's is near it. So their growth, above all by the precursor alone, may be false or begin too cold. Any metal from the precursor by itself grows at this compound face's rates, though it would soon cover the face, so such growth may be false. In rev-vdW-DF2 CoCl2's dose is over 10,000 times its vapour pressure at 50 to 225 °C, so it would probably just condense there. The model doesn't let it, so any growth there may be false. In rev-vdW-DF2 at 50 to 400 °C a dose converts or removes nearly all of the main solid in the one layer within reach, so with a deeper reach it might go on.", "rev-vdW-DF2": 323.0, "r²SCAN+rVV10": 323.0, "optB88-vdW": 323.0, "RPBE": 323.0}, {"member": "CoSi₂(111)", "note": "With shared crowding, 448 K. The model keeps such atoms on top, for another dose to remove, so a real film may be less pure, or that solid. For this halide the functionals may err downhill. rev-vdW-DF2's enthalpy of 1/2 [CoCl2]2(g) → Co(s) + Cl2(g) at 25 °C is 0.99 eV, 40% under ωB97M-V's 1.66 (which uses the metal's measured sublimation), and optB88-vdW's is near it. So their growth, above all by the precursor alone, may be false or begin too cold. Any metal from the precursor by itself grows at this compound face's rates, though it would soon cover the face, so such growth may be false. In rev-vdW-DF2 CoCl2's dose is over 10,000 times its vapour pressure at 50 to 225 °C, so it would probably just condense there. The model doesn't let it, so any growth there may be false. Growth counts as self-limited at 650 °C in r²SCAN+rVV10, though it's unlimited at a lower temperature. Only thresholds tell the two apart, so it may still rise in step with the dose. At 100 °C in RPBE the cycles don't settle, but swing, and their mean is given. Such swings need the model's uniform layer, and may not be real. In rev-vdW-DF2 at 125 to 400 °C a dose converts or removes nearly all of the main solid in the one layer within reach, so with a deeper reach it might go on. Near or below the simulated amounts of Cl*, DFT's layers rebuild the face or react, so their saturation is unsure, and a real face may go on reacting.", "rev-vdW-DF2": 398.0, "r²SCAN+rVV10": 373.0, "optB88-vdW": 398.0, "RPBE": 498.0}], "agreement": {"margin": 25.0, "all methods but RPBE": {"on_each_member's_sign": {"agree": 2, "disagree": 0}, "on_each_pair's_order": {"agree": 1, "disagree": 0}}, "all methods": {"on_each_member's_sign": {"agree": 2, "disagree": 0}, "on_each_pair's_order": {"agree": 1, "disagree": 0}}, "r²SCAN+rVV10 against rev-vdW-DF2": {"on_each_member's_sign": {"agree": 2, "disagree": 0}, "on_each_pair's_order": {"agree": 1, "disagree": 0}, "mean_difference": -12.5, "mean_absolute_difference_as_percent_of_the_mean_size": 3.5, "mean_absolute_difference_in_changes_between_members_as_percent_of_their_mean_size": 33.3}, "optB88-vdW against rev-vdW-DF2": {"on_each_member's_sign": {"agree": 2, "disagree": 0}, "on_each_pair's_order": {"agree": 1, "disagree": 0}, "mean_difference": 0.0, "mean_absolute_difference_as_percent_of_the_mean_size": 0.0, "mean_absolute_difference_in_changes_between_members_as_percent_of_their_mean_size": 0.0}, "RPBE against rev-vdW-DF2": {"on_each_member's_sign": {"agree": 2, "disagree": 0}, "on_each_pair's_order": {"agree": 1, "disagree": 0}, "mean_difference": 50.0, "mean_absolute_difference_as_percent_of_the_mean_size": 13.9, "mean_absolute_difference_in_changes_between_members_as_percent_of_their_mean_size": 133.3}}}, {"quantity": "the lowest temperature at which the precursor by itself goes on depositing its metal, or a carbide, nitride, oxide or phosphide of it, in K", "methods_and_checks": ["Our own mean-field simulations of thermal ALD on one face of the film, every 25 °C from 50 to 650 °C, with rate constants from plane-wave DFT: rev-vdW-DF2's structures and vibrations, and each functional's single points. Doses are 10 Pa of the precursor for 2 s and 100 Pa of each co-reactant for 10 s. optB88-vdW is close kin to rev-vdW-DF2, and RPBE has no dispersion, which can give a molecule a false barrier to landing. The model has only the film's own surface and buries free carbon only where a quantity says so, so it can miss the decomposition that ends a real window. It assumes that by-products never return, so that an uphill cycle can run, that a dose of Si or B limits itself, and that just one layer of a compound film can react in a cycle, and mixes freely. It also assumes that H and a co-reactant's own species don't crowd the precursor's, though in DFT's layers they do. Many windows rest on that, so a note gives rev-vdW-DF2's value with shared crowding where it differs. Each cycle has its own list of steps, whose choice can change a carbon-bearing precursor's growth hundreds of times, and decide whether there is any. A full layer can jam, since a step's products need their whole size in it, which can give a false lack of growth. Growth counts as the film's where it's near its composition, the precursor doesn't go on depositing with its residues, and no one foreign solid stays favoured, with over one atom a nm² of its foreign elements on the face, through all the doses (in unlimited growth, the precursor's) of the last cycle, or of most of the last ones where they swing. One usually is after some dose, so a real film may be impure. Growth doesn't count as self-limited where a longer dose of the precursor, or of a co-reactant with Al or Zn, was found to raise the deposit steeply, to several layers. All four functionals put every checked deposition from a halide, a carbonyl or RuO4 too far uphill, by about half of its enthalpy's mean size, so a lack of growth, or etching, may be false even where they agree. This model missed our pass mark against published processes (70% of each outcome right, and temperatures within 50 K, better than guessing their median and 75% in order). So did an earlier version, whose cases guided its changes. It ran at its own doses, on flat faces, and is fitted to no case, but wasn't built blind to any. Growth counted, self-limited or not, at any temperature that the paper tried, unless one foreign solid stayed favoured. The figures are rev-vdW-DF2's. Its new cases are too few for a pass. Of 6 processes that grew the metal, it grew it in 3, but all of those are just old cases with one more dose. In 6 that grew an oxide or a nitride, it grew no metal, but nothing else either. For 7 precursors, its temperatures of decomposition were a mean 219 K from the published ones (42% of the absolute temperature; +162 K with its sign), or 120 K (23%; +40 K) if their carbon can become graphite, against 85 K for guessing their median. Many of the published ones are only upper bounds, and one is disputed. On the old cases, which are no test of the changes, it grew the metal in 19 of the 24 that did (RPBE in 4, and rev-vdW-DF2 in 2 if every adsorbate crowds every other), and wrongly in 3 of the 11 that didn't. It was off by 78 K (16%; +58 K) in 18 lowest reported temperatures of growth, against 47 K for guessing, and by 267 K (50%; +255 K) in 8 of decomposition, or 126 K (24%; +37 K) with graphite, against 86 K. Temperatures outside 50 to 650 °C count as those ends, and without graphite 9 of the 15 precursors didn't decompose below 650 °C. Most of the processes that grew the metal burn the ligands of Ru, Rh or Ir, and none confirms the model's growth from a chloride, or of a silicide or an aluminide. The model also missed our pass mark on published processes for Co, Cu, Ni, Pt, W and four nitrides, with no silicide or aluminide among them. They were listed beforehand, but the model was then changed after runs on closely related cycles, and a few weren't calculated. In rev-vdW-DF2 it grew the metal in 13 of 15 that did (7 if every adsorbate crowds every other, and 4 in RPBE), though two of those were only a Cu precursor's own decomposition. The count stayed at 13 until more of nitrogen's steps were added, which made it 14, but that came after these results had been seen, so the gain is no test. It grew the metal in just 2 of 12 more that had been set aside as poorer tests. It grew a conducting nitride in 2 of 10 that did, and only from 450 °C. Of 28 that gave an oxide, another nitride or nothing, it wrongly grew the conductor in 11 (4 with that crowding), and nothing in 14. With O₂ or O₃ as the only co-reactant, all 12 processes of Co, Cu, Ni and W really gave oxides, but it gave the metal in 7. It was off by a mean 122 K (23% of the absolute temperature; +89 K with its sign) in 11 lowest reported temperatures of growth, most of all on the nitrides, against 79 K for guessing their median. In 11 temperatures of decomposition, many only bounds and none on Cu or Ni, it was off by 264 K (51%; +264 K), or 135 K (26%; +84 K) with graphite, against 66 K. Those figures count as 650 °C the 2 that didn't grow below that, and the 7 that didn't decompose (1 with graphite)."], "members": [{"member": "CoSi(100)", "note": "None up to 923 K in r²SCAN+rVV10 and RPBE. For this halide the functionals may err downhill. rev-vdW-DF2's enthalpy of 1/2 [CoCl2]2(g) → Co(s) + Cl2(g) at 25 °C is 0.99 eV, 40% under ωB97M-V's 1.66 (which uses the metal's measured sublimation), and optB88-vdW's is near it. So their growth, above all by the precursor alone, may be false or begin too cold. Any metal from the precursor by itself grows at this compound face's rates, though it would soon cover the face, so such growth may be false. In rev-vdW-DF2 CoCl2's dose is over 10,000 times its vapour pressure at 50 to 225 °C, so it would probably just condense there. The model doesn't let it, so any growth there may be false.", "rev-vdW-DF2": 623.0, "optB88-vdW": 648.0}, {"member": "CoSi₂(110)", "note": "None up to 923 K in r²SCAN+rVV10 and RPBE. For this halide the functionals may err downhill. rev-vdW-DF2's enthalpy of 1/2 [CoCl2]2(g) → Co(s) + Cl2(g) at 25 °C is 0.99 eV, 40% under ωB97M-V's 1.66 (which uses the metal's measured sublimation), and optB88-vdW's is near it. So their growth, above all by the precursor alone, may be false or begin too cold. Any metal from the precursor by itself grows at this compound face's rates, though it would soon cover the face, so such growth may be false. In rev-vdW-DF2 CoCl2's dose is over 10,000 times its vapour pressure at 50 to 225 °C, so it would probably just condense there. The model doesn't let it, so any growth there may be false.", "rev-vdW-DF2": 523.0, "optB88-vdW": 598.0}, {"member": "CoSi₂(111)", "note": "None up to 923 K in r²SCAN+rVV10 and RPBE. For this halide the functionals may err downhill. rev-vdW-DF2's enthalpy of 1/2 [CoCl2]2(g) → Co(s) + Cl2(g) at 25 °C is 0.99 eV, 40% under ωB97M-V's 1.66 (which uses the metal's measured sublimation), and optB88-vdW's is near it. So their growth, above all by the precursor alone, may be false or begin too cold. Any metal from the precursor by itself grows at this compound face's rates, though it would soon cover the face, so such growth may be false. In rev-vdW-DF2 CoCl2's dose is over 10,000 times its vapour pressure at 50 to 225 °C, so it would probably just condense there. The model doesn't let it, so any growth there may be false. Near or below the simulated amounts of Cl*, DFT's layers rebuild the face or react, so their saturation is unsure, and a real face may go on reacting.", "rev-vdW-DF2": 523.0, "optB88-vdW": 598.0}], "agreement": {"margin": 25.0, "optB88-vdW against rev-vdW-DF2": {"on_each_member's_sign": {"agree": 3, "disagree": 0}, "on_each_pair's_order": {"agree": 2, "disagree": 0, "too_close_to_tell": 1}, "mean_difference": 58.3, "mean_absolute_difference_as_percent_of_the_mean_size": 10.5, "mean_absolute_difference_in_changes_between_members_as_percent_of_their_mean_size": 50.0}}}, {"quantity": "the width of the film's window of self-limited growth up to 400 °C, in K (25 for each temperature in it)", "methods_and_checks": ["Our own mean-field simulations of thermal ALD on one face of the film, every 25 °C from 50 to 650 °C, with rate constants from plane-wave DFT: rev-vdW-DF2's structures and vibrations, and each functional's single points. Doses are 10 Pa of the precursor for 2 s and 100 Pa of each co-reactant for 10 s. optB88-vdW is close kin to rev-vdW-DF2, and RPBE has no dispersion, which can give a molecule a false barrier to landing. The model has only the film's own surface and buries free carbon only where a quantity says so, so it can miss the decomposition that ends a real window. It assumes that by-products never return, so that an uphill cycle can run, that a dose of Si or B limits itself, and that just one layer of a compound film can react in a cycle, and mixes freely. It also assumes that H and a co-reactant's own species don't crowd the precursor's, though in DFT's layers they do. Many windows rest on that, so a note gives rev-vdW-DF2's value with shared crowding where it differs. Each cycle has its own list of steps, whose choice can change a carbon-bearing precursor's growth hundreds of times, and decide whether there is any. A full layer can jam, since a step's products need their whole size in it, which can give a false lack of growth. Growth counts as the film's where it's near its composition, the precursor doesn't go on depositing with its residues, and no one foreign solid stays favoured, with over one atom a nm² of its foreign elements on the face, through all the doses (in unlimited growth, the precursor's) of the last cycle, or of most of the last ones where they swing. One usually is after some dose, so a real film may be impure. Growth doesn't count as self-limited where a longer dose of the precursor, or of a co-reactant with Al or Zn, was found to raise the deposit steeply, to several layers. All four functionals put every checked deposition from a halide, a carbonyl or RuO4 too far uphill, by about half of its enthalpy's mean size, so a lack of growth, or etching, may be false even where they agree. This model missed our pass mark against published processes (70% of each outcome right, and temperatures within 50 K, better than guessing their median and 75% in order). So did an earlier version, whose cases guided its changes. It ran at its own doses, on flat faces, and is fitted to no case, but wasn't built blind to any. Growth counted, self-limited or not, at any temperature that the paper tried, unless one foreign solid stayed favoured. The figures are rev-vdW-DF2's. Its new cases are too few for a pass. Of 6 processes that grew the metal, it grew it in 3, but all of those are just old cases with one more dose. In 6 that grew an oxide or a nitride, it grew no metal, but nothing else either. For 7 precursors, its temperatures of decomposition were a mean 219 K from the published ones (42% of the absolute temperature; +162 K with its sign), or 120 K (23%; +40 K) if their carbon can become graphite, against 85 K for guessing their median. Many of the published ones are only upper bounds, and one is disputed. On the old cases, which are no test of the changes, it grew the metal in 19 of the 24 that did (RPBE in 4, and rev-vdW-DF2 in 2 if every adsorbate crowds every other), and wrongly in 3 of the 11 that didn't. It was off by 78 K (16%; +58 K) in 18 lowest reported temperatures of growth, against 47 K for guessing, and by 267 K (50%; +255 K) in 8 of decomposition, or 126 K (24%; +37 K) with graphite, against 86 K. Temperatures outside 50 to 650 °C count as those ends, and without graphite 9 of the 15 precursors didn't decompose below 650 °C. Most of the processes that grew the metal burn the ligands of Ru, Rh or Ir, and none confirms the model's growth from a chloride, or of a silicide or an aluminide. The model also missed our pass mark on published processes for Co, Cu, Ni, Pt, W and four nitrides, with no silicide or aluminide among them. They were listed beforehand, but the model was then changed after runs on closely related cycles, and a few weren't calculated. In rev-vdW-DF2 it grew the metal in 13 of 15 that did (7 if every adsorbate crowds every other, and 4 in RPBE), though two of those were only a Cu precursor's own decomposition. The count stayed at 13 until more of nitrogen's steps were added, which made it 14, but that came after these results had been seen, so the gain is no test. It grew the metal in just 2 of 12 more that had been set aside as poorer tests. It grew a conducting nitride in 2 of 10 that did, and only from 450 °C. Of 28 that gave an oxide, another nitride or nothing, it wrongly grew the conductor in 11 (4 with that crowding), and nothing in 14. With O₂ or O₃ as the only co-reactant, all 12 processes of Co, Cu, Ni and W really gave oxides, but it gave the metal in 7. It was off by a mean 122 K (23% of the absolute temperature; +89 K with its sign) in 11 lowest reported temperatures of growth, most of all on the nitrides, against 79 K for guessing their median. In 11 temperatures of decomposition, many only bounds and none on Cu or Ni, it was off by 264 K (51%; +264 K), or 135 K (26%; +84 K) with graphite, against 66 K. Those figures count as 650 °C the 2 that didn't grow below that, and the 7 that didn't decompose (1 with graphite)."], "members": [{"member": "CoSi(100)", "note": "At 50 °C in RPBE the deposit's ratio of Si to Co is over an eighth off 1, so some or all of it is another silicide or the metal, though it counts as CoSi. For this halide the functionals may err downhill. rev-vdW-DF2's enthalpy of 1/2 [CoCl2]2(g) → Co(s) + Cl2(g) at 25 °C is 0.99 eV, 40% under ωB97M-V's 1.66 (which uses the metal's measured sublimation), and optB88-vdW's is near it. So their growth, above all by the precursor alone, may be false or begin too cold. Any metal from the precursor by itself grows at this compound face's rates, though it would soon cover the face, so such growth may be false. In rev-vdW-DF2 CoCl2's dose is over 10,000 times its vapour pressure at 50 to 225 °C, so it would probably just condense there. The model doesn't let it, so any growth there may be false. At 100 to 125 °C in rev-vdW-DF2 the cycles don't settle, but swing, and their mean is given. Such swings need the model's uniform layer, and may not be real. In rev-vdW-DF2 at 225 to 400 °C a dose converts or removes nearly all of the main solid in the one layer within reach, so with a deeper reach it might go on.", "rev-vdW-DF2": 0.0, "r²SCAN+rVV10": 0.0, "optB88-vdW": 0.0, "RPBE": 25.0}, {"member": "CoSi₂(110)", "note": "With shared crowding, 175 K. At 125 °C rev-vdW-DF2 favours solid CoCl2 after CoCl2, by 0.15 eV an atom. The model keeps such atoms on top, for another dose to remove, so a real film may be less pure, or that solid. For this halide the functionals may err downhill. rev-vdW-DF2's enthalpy of 1/2 [CoCl2]2(g) → Co(s) + Cl2(g) at 25 °C is 0.99 eV, 40% under ωB97M-V's 1.66 (which uses the metal's measured sublimation), and optB88-vdW's is near it. So their growth, above all by the precursor alone, may be false or begin too cold. Any metal from the precursor by itself grows at this compound face's rates, though it would soon cover the face, so such growth may be false. In rev-vdW-DF2 CoCl2's dose is over 10,000 times its vapour pressure at 50 to 225 °C, so it would probably just condense there. The model doesn't let it, so any growth there may be false. In rev-vdW-DF2 at 50 to 400 °C a dose converts or removes nearly all of the main solid in the one layer within reach, so with a deeper reach it might go on.", "rev-vdW-DF2": 150.0, "optB88-vdW": 100.0, "RPBE": 375.0}, {"member": "CoSi₂(111)", "note": "The model keeps such atoms on top, for another dose to remove, so a real film may be less pure, or that solid. For this halide the functionals may err downhill. rev-vdW-DF2's enthalpy of 1/2 [CoCl2]2(g) → Co(s) + Cl2(g) at 25 °C is 0.99 eV, 40% under ωB97M-V's 1.66 (which uses the metal's measured sublimation), and optB88-vdW's is near it. So their growth, above all by the precursor alone, may be false or begin too cold. Any metal from the precursor by itself grows at this compound face's rates, though it would soon cover the face, so such growth may be false. In rev-vdW-DF2 CoCl2's dose is over 10,000 times its vapour pressure at 50 to 225 °C, so it would probably just condense there. The model doesn't let it, so any growth there may be false. Growth counts as self-limited at 650 °C in r²SCAN+rVV10, though it's unlimited at a lower temperature. Only thresholds tell the two apart, so it may still rise in step with the dose. At 100 °C in RPBE the cycles don't settle, but swing, and their mean is given. Such swings need the model's uniform layer, and may not be real. In rev-vdW-DF2 at 125 to 400 °C a dose converts or removes nearly all of the main solid in the one layer within reach, so with a deeper reach it might go on. Near or below the simulated amounts of Cl*, DFT's layers rebuild the face or react, so their saturation is unsure, and a real face may go on reacting.", "rev-vdW-DF2": 150.0, "optB88-vdW": 150.0}]}]}